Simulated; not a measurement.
{"series": "Local modes of C_O–Cu_i in α-Al₂O₃, by charge", "what_changes": "the charge", "about": "These values are gathered from the members' own records, and the series may have further members that aren't given here. A pair of members is compared in the methods that have both. The methods disagree on it if two put it in opposite orders, each by more than any stated margin, and it's otherwise too close to tell if one is within that margin. Signs are counted likewise. A percentage is null where the mean size is within the margin. Agreement between methods doesn't show that they're right.", "quantities": [{"quantity": "the harmonic wavenumber of the highest local vibrational mode of the defect's light atoms and their neighbours, in cm⁻¹", "methods_and_checks": ["Plane-wave PAW DFT in VASP, by finite displacements, in cells of 64 to 224 sites. Each method relaxes the defect itself, on one fixed lattice. A mode counts as local only outside the host's phonon bands, so a defect with none may still vibrate faster than one whose mode lies in a gap between them. Another method's value is for the mode that is highest in r²SCAN, though it may not be that method's own highest. It's r²SCAN's value times their ratio, which may be from a smaller cell or fewer k-points. A small v is a vacancy. For modes of heavier atoms, r²SCAN passed a check against 45 measured lines in semiconductors, with none in an oxide. It found no mode for one. Its harmonic values of the rest were 2.0% off on average and 9% at worst, and its changes between defects in one host were 8% off, with the right sign in 269 of the 270 that were over 3%. HSE06 was about 2% off, and PBEsol and RPBE 3 to 4% too low."], "members": [{"member": "-1", "note": "In r²SCAN it lies 18% above the host's phonon bands. The light atom with the largest share is C (82%), which is nearest to Al at 1.86 Å and Cu at 1.88 Å.", "r²SCAN": 1033.0, "HSE06": 1029.0, "PBEsol": 1019.0, "RPBE": 1031.0}, {"member": "0", "note": "In r²SCAN it lies 10% above the host's phonon bands. The light atom with the largest share is C (78%), which is nearest to Al at 1.89 Å and Cu at 1.90 Å.", "r²SCAN": 967.0, "HSE06": 968.0, "PBEsol": 949.0, "RPBE": 963.0}], "agreement": {"margin": 10.0, "all methods": {"on_each_member's_sign": {"agree": 2, "disagree": 0}, "on_each_pair's_order": {"agree": 1, "disagree": 0}}, "HSE06 against r²SCAN": {"on_each_member's_sign": {"agree": 2, "disagree": 0}, "on_each_pair's_order": {"agree": 1, "disagree": 0}, "mean_difference": -1.5, "mean_absolute_difference_as_percent_of_the_mean_size": 0.2, "mean_absolute_difference_in_changes_between_members_as_percent_of_their_mean_size": 7.6}, "PBEsol against r²SCAN": {"on_each_member's_sign": {"agree": 2, "disagree": 0}, "on_each_pair's_order": {"agree": 1, "disagree": 0}, "mean_difference": -16.0, "mean_absolute_difference_as_percent_of_the_mean_size": 1.6, "mean_absolute_difference_in_changes_between_members_as_percent_of_their_mean_size": 6.1}, "RPBE against r²SCAN": {"on_each_member's_sign": {"agree": 2, "disagree": 0}, "on_each_pair's_order": {"agree": 1, "disagree": 0}, "mean_difference": -3.0, "mean_absolute_difference_as_percent_of_the_mean_size": 0.3, "mean_absolute_difference_in_changes_between_members_as_percent_of_their_mean_size": 3.0}}}]}